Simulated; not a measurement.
{"formula": "TlIrF6", "space_group": "R-3", "property": "magnetic ordering temperature, exchange couplings and magnons", "method": {"name": "r²SCAN fit to collinear orders' energies, with a classical Monte Carlo", "program": "The DFT code and UppASD 6.0.2", "known_error": "On insulators in our tests, it came within a quarter of the measured ordering temperature for 8 of 17, and was mostly too high."}, "notes": ["These values belong to the calculated collinear order, which may well not be the real one, and another order would have others.", "The couplings are from the energies of collinear orders, with the relaxed crystal held. 16 runs were made, in cells of up to 32 atoms. The k-meshes have 40 to 96 points. The order's distortion, which is averaged out of the structure, is left out of these runs too. It lowers the calculated order, so the model can understate that order's stability and its ordering temperature.", "The Curie–Weiss temperature is much rougher than an ordering temperature, and can have the wrong sign where couplings compete.", "With the same couplings, quantum spins S would have mean-field and Curie–Weiss temperatures (S + 1)/S times as large as these classical ones.", "The values leave out spin–orbit coupling.", "The remaining notes are on the crystal's structure and ground state.", "The magnetic orders were compared without spin–orbit coupling, which is strong on Ir, and can change which is lowest.", "r²SCAN can choose the wrong magnetic order, or give one to a crystal that really has none."], "caution": "Some of these results are doubtful; see the notes after them.", "structure": {"cell": {"a": 7.556, "c": 7.565}, "sites": [["Tl", "3a", 0, 0, 0], ["Ir", "3b", 0, 0, 0.5], ["F", "18f", 0.0557, 0.2228, 0.6497]], "relaxed_in": "r²SCAN", "starting_structure": "a guess, made by putting other elements into another crystal's structure, and relaxing or resizing it with learned potentials"}, "values": {"curie_temperature_K": null}, "ground_state": {"method": "r²SCAN", "program": "dft", "energy_above_hull_meV_per_atom": 0, "magnetic_order": "ferromagnetic", "kind_of_order_is_decided_in_this_method": false}, "notes_on_the_results": {"notes": ["Those differ slightly, which adds to the error of any difference between the runs, and can by itself fail a check.", "The fit is too poor for any of the figures below to be given as a value. Such a misfit comes from couplings of more than two spins, from orbitals that are filled differently in different orders, or from longer couplings than could be fitted.", "They are fitted to E = −Σ J e·e over pairs of unit vectors, so a positive J favours parallel spins. There are 5 couplings, out to 9.1 Å, which take in those of longer bonds. Of the couplings, 4 are too small to tell from none, and taken as none. The fit misses the energies by 1.4 meV per spin, where those energies span 5.6 meV per spin. The spins are Ir 2.0 μB, by the orders' net moments.", "The chief couplings in meV, each with the first atom's number of such neighbours: Ir–Ir −0.81 (6 at 7.56 Å).", "All of one atom's couplings add up to: Ir −4.88 meV.", "Cooled in UppASD, the model ends in a spiral or canted state, 3.7 meV per spin below this order. In that state the Ir–Ir pairs at 7.56 Å that are parallel in this order have a mean cosine of −0.50.", "In a classical Monte Carlo (UppASD) the cooled state orders at 2.9 K, against 9.4 K in mean field. That state isn't the collinear order that was calculated. In one direction its order has next to no stiffness, since its layers or chains are hardly coupled or since couplings cancel, and a lone layer or chain of such spins never quite orders. So the Monte Carlo's figure is only an estimate: the temperature at which the order spreads across the finite sample that was simulated, or across one of its layers. Whether and where the real crystal orders would depend on its anisotropy and on quantum fluctuations, which are left out. The Curie–Weiss temperature is −19 K for these classical spins.", "The remaining notes are on the crystal's structure and ground state.", "Learned potentials relaxed some other structures of this formula and put them higher, and DFT didn't calculate them, so one may still be lower.", "The magnetic order is undecided, since the lowest states are too close to rank with confidence.", "A distortion to a lower symmetry strains the crystal by up to 2.0% and shifts atoms by up to 0.05 Å, which is averaged out in the structure that is given.", "Without a U, the gap in r²SCAN of a compound with moments on an open d shell can be several times too narrow."]}, "run_times": {"this_property": ["r²SCAN single point, 12 runs (spin-polarised): from 11 s (16 atoms, 96 k-points) to 69 s (32 atoms, 48 k-points) on 16 vCPUs, summing to 6.0 min.", "r²SCAN single point, 2 runs (16 atoms, 80 k-points, spin-polarised): 30 to 48 s each on 4 vCPUs (Intel Xeon).", "r²SCAN single point, 2 runs (32 atoms, 49 k-points, spin-polarised): 33 to 36 s each on 16 vCPUs (Intel Xeon).", "UppASD, classical Heisenberg Monte Carlo temperature scan with the model's ground state (2 spins and 6 couplings per cell, supercells of some thousands of spins): 27 s on 16 vCPUs (Intel Xeon).", "Together these used 2.1 vCPU-hours."]}}